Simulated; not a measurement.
{"series": "added HX (3.4 per nm², or 2/3 for each (1×1) cell of the unreconstructed face), on bare anatase TiO₂(101)", "what_changes": "the halogen X", "about": "These values are gathered from the members' own records, and the series may have further members that aren't given here. A pair of members is compared in the methods that have both. The methods disagree on it if two put it in opposite orders, each by more than any stated margin, and it's otherwise too close to tell if one is within that margin. Signs are counted likewise. A percentage is null where the mean size is within the margin. Agreement between methods doesn't show that they're right.", "quantities": [{"quantity": "the mean energy of HX(g) → HX(surface, split or whole), in eV", "methods_and_checks": ["r²SCAN+rVV10, on the lowest structures that a search on learned potentials and DFT's relaxations found. A mean or a change counts from the starting surface. RPBE, rev-vdW-DF2 and HSE06 are single points on the r²SCAN+rVV10 structures and lattice, and of those only rev-vdW-DF2 has dispersion. The cell keeps the untreated lattice, so a modified layer can be strained. Energies have no zero-point, thermal or spin–orbit terms, and none is a barrier. These values haven't been checked against measurements."], "members": [{"member": "F", "note": "Back bonds broken in the cell: 2. Added atoms that lie beneath a neighbour, other than H on N, O or a halogen: 0. Still whole: 0 of the 4 HF. New bonds among the surface's own atoms: 1 Ti–O. A structure with no broken back bond, and no added atom beneath a neighbour, is within 0.01 eV for each added atom, which is too near to rank. Formed, and still on the surface: 1 H₂O (1 bonded to an atom of the surface).", "r²SCAN+rVV10": -1.37, "RPBE": -0.78, "rev-vdW-DF2": -1.16, "HSE06": -1.13}, {"member": "Cl", "note": "The added atoms lie on the surface, and break none of its back bonds. Still whole: 0 of the 4 HCl.", "r²SCAN+rVV10": -1.23, "RPBE": -0.47, "rev-vdW-DF2": -1.02, "HSE06": -0.94}, {"member": "Br", "note": "The added atoms lie on the surface, and break none of its back bonds. Still whole: 0 of the 4 HBr.", "r²SCAN+rVV10": -1.29, "RPBE": -0.48, "rev-vdW-DF2": -1.08, "HSE06": -0.97}], "agreement": {"margin": 0.03, "all methods": {"on_each_member's_sign": {"agree": 3, "disagree": 0}, "on_each_pair's_order": {"agree": 2, "disagree": 0, "too_close_to_tell": 1}}, "RPBE against r²SCAN+rVV10": {"on_each_member's_sign": {"agree": 3, "disagree": 0}, "on_each_pair's_order": {"agree": 2, "disagree": 0, "too_close_to_tell": 1}, "mean_difference": 0.72, "mean_absolute_difference_as_percent_of_the_mean_size": 55.5, "mean_absolute_difference_in_changes_between_members_as_percent_of_their_mean_size": 157.1}, "rev-vdW-DF2 against r²SCAN+rVV10": {"on_each_member's_sign": {"agree": 3, "disagree": 0}, "on_each_pair's_order": {"agree": 3, "disagree": 0}, "mean_difference": 0.21, "mean_absolute_difference_as_percent_of_the_mean_size": 16.2, "mean_absolute_difference_in_changes_between_members_as_percent_of_their_mean_size": 0.0}, "HSE06 against r²SCAN+rVV10": {"on_each_member's_sign": {"agree": 3, "disagree": 0}, "on_each_pair's_order": {"agree": 2, "disagree": 0, "too_close_to_tell": 1}, "mean_difference": 0.283, "mean_absolute_difference_as_percent_of_the_mean_size": 21.9, "mean_absolute_difference_in_changes_between_members_as_percent_of_their_mean_size": 57.1}}}, {"quantity": "the rise of the vacuum level over the slab's inside, in eV", "methods_and_checks": [{"for": ["F"], "about": "r²SCAN+rVV10, on the lowest structures that a search on learned potentials and DFT's relaxations found. A mean or a change counts from the starting surface. RPBE, rev-vdW-DF2 and HSE06 are single points on the r²SCAN+rVV10 structures and lattice, and of those only rev-vdW-DF2 has dispersion. The cell keeps the untreated lattice, so a modified layer can be strained. Energies have no zero-point, thermal or spin–orbit terms, and none is a barrier. These values haven't been checked against measurements. A rebuilt layer's shift of levels depends on the structure that its search ended in, which all the methods share. In 76 such layers a second search moved it by a mean 22% (0.24 eV) in r²SCAN+rVV10, and by up to 2 eV, with a change of sign. It moved 78 plain overlayers' shifts by a mean 4%, and seven of those by 0.05 to 0.5 eV."}, {"for": ["Cl", "Br"], "about": "r²SCAN+rVV10, on the lowest structures that a search on learned potentials and DFT's relaxations found. A mean or a change counts from the starting surface. RPBE, rev-vdW-DF2 and HSE06 are single points on the r²SCAN+rVV10 structures and lattice, and of those only rev-vdW-DF2 has dispersion. The cell keeps the untreated lattice, so a modified layer can be strained. Energies have no zero-point, thermal or spin–orbit terms, and none is a barrier. These values haven't been checked against measurements."}], "members": [{"member": "F", "r²SCAN+rVV10": 0.15, "RPBE": 0.15, "rev-vdW-DF2": 0.11, "HSE06": 0.21}, {"member": "Cl", "r²SCAN+rVV10": 0.68, "RPBE": 0.7, "rev-vdW-DF2": 0.58, "HSE06": 0.73}, {"member": "Br", "r²SCAN+rVV10": 0.75, "RPBE": 0.74, "rev-vdW-DF2": 0.61, "HSE06": 0.82}], "agreement": {"margin": 0.03, "all methods": {"on_each_member's_sign": {"agree": 3, "disagree": 0}, "on_each_pair's_order": {"agree": 2, "disagree": 0, "too_close_to_tell": 1}}, "RPBE against r²SCAN+rVV10": {"on_each_member's_sign": {"agree": 3, "disagree": 0}, "on_each_pair's_order": {"agree": 3, "disagree": 0}, "mean_difference": 0.00333, "mean_absolute_difference_as_percent_of_the_mean_size": 1.9, "mean_absolute_difference_in_changes_between_members_as_percent_of_their_mean_size": 5.0}, "rev-vdW-DF2 against r²SCAN+rVV10": {"on_each_member's_sign": {"agree": 3, "disagree": 0}, "on_each_pair's_order": {"agree": 2, "disagree": 0, "too_close_to_tell": 1}, "mean_difference": -0.0933, "mean_absolute_difference_as_percent_of_the_mean_size": 17.7, "mean_absolute_difference_in_changes_between_members_as_percent_of_their_mean_size": 16.7}, "HSE06 against r²SCAN+rVV10": {"on_each_member's_sign": {"agree": 3, "disagree": 0}, "on_each_pair's_order": {"agree": 3, "disagree": 0}, "mean_difference": 0.06, "mean_absolute_difference_as_percent_of_the_mean_size": 11.4, "mean_absolute_difference_in_changes_between_members_as_percent_of_their_mean_size": 3.3}}}, {"quantity": "the energy to take off H₂O(g), in eV", "methods_and_checks": ["r²SCAN+rVV10. Each value is one local removal from the lowest structure that a search found, with ligands from within 5 Å. What stays behind was only relaxed, so a value is an upper bound, and can jump by several eV between members with the atom that was within reach and how well its hole heals. All the methods share those structures, so their agreement doesn't make such a jump a trend in etching. None has been checked against a measurement. RPBE, rev-vdW-DF2 and HSE06 are single points on the r²SCAN+rVV10 structures and lattice, and of those only rev-vdW-DF2 has dispersion. The cell keeps the untreated lattice, so a modified layer can be strained. Energies have no zero-point, thermal or spin–orbit terms, and none is a barrier."], "members": [{"member": "F", "note": "Bonds cut: 1 Ti–O. It had 2 of its 2 ligands already.", "r²SCAN+rVV10": 1.16, "RPBE": 0.53, "rev-vdW-DF2": 1.0, "HSE06": 0.86}, {"member": "Cl", "note": "Bonds cut: 2 Ti–O and 1 O–H. It had 1 of its 2 ligands, and took 1 from other atoms.", "r²SCAN+rVV10": 1.49, "RPBE": 0.64, "rev-vdW-DF2": 1.23, "HSE06": 1.25}, {"member": "Br", "note": "Bonds cut: 2 Ti–O and 1 O–H. It had 1 of its 2 ligands, and took 1 from other atoms.", "r²SCAN+rVV10": 1.53, "RPBE": 0.68, "rev-vdW-DF2": 1.27, "HSE06": 1.28}], "agreement": {"margin": 0.03, "all methods": {"on_each_member's_sign": {"agree": 3, "disagree": 0}, "on_each_pair's_order": {"agree": 2, "disagree": 0, "too_close_to_tell": 1}}, "RPBE against r²SCAN+rVV10": {"on_each_member's_sign": {"agree": 3, "disagree": 0}, "on_each_pair's_order": {"agree": 3, "disagree": 0}, "mean_difference": -0.777, "mean_absolute_difference_as_percent_of_the_mean_size": 55.7, "mean_absolute_difference_in_changes_between_members_as_percent_of_their_mean_size": 59.5}, "rev-vdW-DF2 against r²SCAN+rVV10": {"on_each_member's_sign": {"agree": 3, "disagree": 0}, "on_each_pair's_order": {"agree": 3, "disagree": 0}, "mean_difference": -0.227, "mean_absolute_difference_as_percent_of_the_mean_size": 16.3, "mean_absolute_difference_in_changes_between_members_as_percent_of_their_mean_size": 27.0}, "HSE06 against r²SCAN+rVV10": {"on_each_member's_sign": {"agree": 3, "disagree": 0}, "on_each_pair's_order": {"agree": 2, "disagree": 0, "too_close_to_tell": 1}, "mean_difference": -0.263, "mean_absolute_difference_as_percent_of_the_mean_size": 18.9, "mean_absolute_difference_in_changes_between_members_as_percent_of_their_mean_size": 16.2}}}]}